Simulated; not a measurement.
{"formula": "LaMnNiC2", "space_group": "I-4m2", "property": "Bader charges", "method": {"name": "r²SCAN, with Bader's analysis of the density", "program": "our DFT code", "known_error": "In our tests on over 100 crystals, our DFT code's and VASP's mean charges of an element differed by 0.01 e in the median, and by about 0.3 e at most, in perchlorates, where our DFT code's match a calculation with all the electrons."}, "notes": ["A Bader charge is not an oxidation state: in a salt it's usually smaller, and in an alloy it also counts how the atoms share the space.", "Our own script averages the atoms' charges, and gives any maximum of the density on a bond between two like atoms of a non-metal or metalloid to those atoms.", "Electrons between the atoms, as in an electride, count as an atom's unless the density has a maximum there."], "caution": "The crystal's structure or ground state is in some doubt; see the notes after the results.", "values": {"mean_charges_e": {"La": 1.53, "Mn": 0.82, "Ni": 0.29, "C": -1.32}, "mean_basin_volumes_Å3": {"La": 19.8, "Mn": 9.0, "Ni": 9.6, "C": 11.8}}, "structure": {"cell": {"a": 3.407, "c": 10.69}, "sites": [["La", "2a", 0, 0, 0], ["Mn", "2c", 0, 0.5, 0.25], ["Ni", "2d", 0, 0.5, 0.75], ["C", "4e", 0, 0, 0.3392]], "relaxed_in": "r²SCAN", "starting_structure": "a guess, made by putting other elements into a known structure and scaling its cell"}, "ground_state": {"method": "r²SCAN", "program": "our DFT code", "energy_above_hull_meV_per_atom": 178, "magnetic_order": "none"}, "notes_on_the_results": {"notes": ["The remaining notes are on the crystal's structure and ground state.", "The crystal's relaxation moved far from the starting structure."]}, "run_times": {"this_property": ["Our DFT code, r²SCAN single point with Bader charges (5 atoms, 1,600 k-points): 19 s on 4 vCPUs (AMD EPYC)."]}}